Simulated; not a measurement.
{"reaction": "MoH2(EtCp)2 + Al(CH3)3 → MoH2(EtCp)(CH3) + Al(EtCp)(CH3)2", "what": "Exchange of ligands in the gas: EtCp on Mo changes places with CH3 on the Al of Al(CH3)3.", "abbreviations": {"EtCp": "ethylcyclopentadienyl, C7H9"}, "about": "One reaction of two uncharged molecules in the gas. The first is a precursor for atomic layer or chemical vapour deposition, a fragment of one or the product of its earlier exchanges, and the other a co-reactant, etchant, by-product or radical that it may meet. Such reactions run where doses overlap, and are only analogues of those on a surface. The reaction was listed by rule, so the same pair may react faster in another way, and its molecules may never have been made. Each is taken as a monomer, though some, such as BH3 and many of Al's, dimerise. Formulas show which atoms are joined, and no multiple bonds.", "method": {"program": "PySCF 2.15.1, in Gaussian basis sets with density fitting. Elements beyond Kr have scalar-relativistic core potentials, and lighter ones no relativity.", "search": "The learned potential OrbMol-v2 searched each molecule's shapes, conformers and spins. It sought the path from random guesses with the bonds half made, and by drawing the free molecules together, and followed each saddle down on both sides. Isomers of one complex are taken to interconvert freely.", "structures": "The lowest few forms of each molecule and the lowest path's saddles were relaxed in ωB97X-D3(BJ), in def2-TZVP with def2-SVP on C and H. So were that path's intermediates, and the reactants' complex and the deepest one where the potential binds them by over 34 kJ/mol, in one whole spin. That functional also gave the harmonic vibrations (by finite differences), the dipoles, the Mayer bond orders and the Hirshfeld charges, whose free atoms are spherical, spin-restricted Hartree–Fock ones.", "energies": "Single points on those structures in def2-TZVPD, with no counterpoise correction. ωB97M-V is the main method, and each molecule has the spin that is lowest in it. Open shells are unrestricted, and so is a singlet saddle, pair's complex or molecule with a partly filled d shell, where ωB97X-D3(BJ) finds that lower. Those states were tested for stability only in that functional, from which the others start. The d⁰ molecules of Cr, Ru and Os were tested too, unless a doubt says otherwise, but are taken as open shells only where all four functionals prefer that by 8 kJ/mol or more, since exact exchange favours it. Other singlet molecules are restricted and untested. r²SCAN has no exact exchange, and usually puts barriers too low. Spin–orbit coupling is left out, but for the levels of free O, OH and halogen atoms, which are from separate first-order PBE0 runs in our DFT code.", "thermal_terms": "Ideal gases at 1 bar, of rigid rotors with unscaled harmonic vibrations, each in one conformer. The entropy of modes under about 100 cm⁻¹ is damped by Grimme's formula. All the methods share these terms."}, "known_errors": ["Against measurements on small molecules, ωB97M-V missed three of our five marks. Its reaction enthalpies are off by 7 kJ/mol on average (8%) in 27 cases with no transition metal, which passed, and by 20 (24%) in 14 with one, which missed. Its 16 rates of abstraction are off threefold on average, which passed. Its 12 other rates are off twentyfold, and their changes between like cases by 106%, which missed. The worst are its only two of transition metals: Ti(NMe2)4 with NH3 is ten million times too slow, for no known reason, and Fe(CO)4 with H2, which changes spin, 20,000 times too fast. Its 20 activation energies are off by 7 kJ/mol (42%), which missed. In that order CCSD(T), which lacks that Ti case, is off by 6%, 16%, elevenfold, eightfold and 21%. Four more cases have no calculated rate. Nearly all the rates are of silanes and germanes, and none is of Mo, W, Ru, Rh or Ir, nor of an exchange between centres, a silylation, an addition to an oxo or a transfer of O.", "In 47 random cases with a rate, most of them small, a separate search from other random starts gave one over ten times higher in 1 (2%), by 300,000 times, and over ten times lower in 2.", "DFT refines only the potential's lowest saddle for a stage, unless that fails. "], "molecules": {"MoH2(EtCp)2": {"spin": "singlet", "reacting_bonds": ["Mo–C 2.22 Å, order 0.54; summed over that group's 5 donor atoms, 2.37"], "charges_e": ["Mo +0.35"], "dipole_D": 0.99, "symmetry_number": 1}, "Al(CH3)3": {"spin": "singlet", "reacting_bonds": ["Al–C 1.96 Å, order 1.05"], "dipole_D": 0.01, "symmetry_number": 6}, "MoH2(EtCp)(CH3)": {"spin": "singlet", "other_spins_over_it_kJ_mol": {"triplet": {"ωB97M-V": 26.8, "PW6B95-D3(BJ)": 37.9, "PBE0-D3(BJ)": 28.8, "r²SCAN-D4": 26.0}}, "reacting_bonds": ["Mo–C 2.08 Å, order 1.01"], "charges_e": ["Mo +0.46"], "dipole_D": 2.38, "symmetry_number": 1}, "Al(EtCp)(CH3)2": {"spin": "singlet", "reacting_bonds": ["Al–C 2.25 Å, order 0.43; summed over that group's 5 donor atoms, 1.87"], "charges_e": ["Al +0.48"], "dipole_D": 1.22, "symmetry_number": 1}}, "reaction_enthalpy_at_298_K_kJ_mol": {"ωB97M-V": 239.0, "PW6B95-D3(BJ)": 236.8, "PBE0-D3(BJ)": 240.7, "r²SCAN-D4": 229.6, "range": "11.1 kJ/mol, 5% of their mean size", "signs": "agree"}, "of_which_zero_point_kJ_mol": -8.4, "reaction_entropy_at_298_K_J_mol_K": 37.0, "ωB97M-V_reaction_free_energy_at_1_bar_kJ_mol": {"100 °C": 224.7, "200 °C": 220.0, "300 °C": 215.1, "400 °C": 210.1}, "paths": [{"whole_spin": "singlet", "tries": 124, "path": "The lowest found, which DFT didn't confirm whole, so it has no rate. A lower one may exist.", "stages": [{"no_saddle_in_DFT": "The potential has one between the reactants' complex and the products' complex. Its run crashed, or ran out of time or memory."}], "lowest_complexes_found": [{"what": "the reactants' complex", "enthalpy_over_the_free_reactants_at_298_K_kJ_mol": {"ωB97M-V": -70.1, "PW6B95-D3(BJ)": -75.4, "PBE0-D3(BJ)": -71.1, "r²SCAN-D4": -66.5, "range": "8.9 kJ/mol, 13% of their mean size", "signs": "agree"}, "entropy_at_298_K_J_mol_K": -194.2, "parting": ["Mo–C 2.24 Å, order 0.56; summed over that group's 5 donor atoms, 2.46", "Al–C 1.98 Å, order 1.06"], "forming": ["Mo–C 3.94 Å, order 0.00", "Al–C 3.21 Å, order 0.00"], "other_bonds_between_the_two": ["Mo–Al 3.17 Å, order 0.22", "H–Al 1.85 Å, order 0.23"], "charge_on_the_first_reactants_atoms_e": 0.35}]}], "run_times": ["search over shapes, conformers and spins, with the learned potential OrbMol-v2, 2 runs (25 to 35 atoms): 121 to 283 s each on 16 vCPUs (AMD EPYC, Intel Xeon).", "ωB97X-D3(BJ) relaxations and vibrations, and single points in four functionals, in PySCF, 2 runs (23 to 35 atoms): 2,856 to 4,807 s each on 16 vCPUs (AMD EPYC, Intel Xeon).", "search over shapes, conformers and spins, with the learned potential OrbMol-v2, 2 runs (13 to 23 atoms): 26 to 304 s each on 4 vCPUs (AMD EPYC).", "ωB97X-D3(BJ) relaxations and vibrations, and single points in four functionals, in PySCF (13 atoms): 320 s on 4 vCPUs (AMD EPYC).", "ωB97X-D3(BJ) relaxations and vibrations, and single points in four functionals, in PySCF (25 atoms): 1,921 s on 8 vCPUs (AMD EPYC).", "search for a reaction's path, with the learned potential OrbMol-v2 (48 atoms): 3,505 s on 16 vCPUs (Intel Xeon).", "a saddle search in PySCF, with no result as it passed its time limit: 60,004 s on 32 vCPUs (AMD EPYC).", "a saddle search in PySCF, with no result as it passed its time limit: 60,004 s on 60 vCPUs (AMD EPYC).", "ωB97X-D3(BJ) relaxation of a complex, its vibrations, and single points in four functionals, in PySCF (48 atoms): 14,003 s on 32 vCPUs (AMD EPYC)."]}